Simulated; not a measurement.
{"material": "amorphous Si₅₇Sc₂₄La₁₉ oxynitride with 27% N", "family": "silicate, aluminate and oxynitride glasses", "design": {"Al": 0, "Mg": 0, "Sr": 0, "La": 19, "Y": 0, "Sc": 24, "Ta": 0, "Ti": 0, "nitrogen": 27}, "nominal_atomic_percent": {"Si": 22.16, "Sc": 9.33, "La": 7.38, "O": 44.62, "N": 16.5}, "method": "One small cell of this glass, which a learned potential quenched from the melt. r²SCAN in the DFT code relaxed the atoms without spin, in a cell whose volume the potential had set, and HSE06 was run on the result. A gap lies between a cell's highest filled and lowest empty levels at Γ, so tail and defect states count. The formation energy is from the elements' crystals and O₂ and N₂ molecules, with no correction. The quench is many orders of magnitude faster than any real melt's, and the glass has no hydrogen or pores, so a deposited film may be denser or lighter. This composition may crystallise, unmix or lose nitrogen when it is really melted.", "check_against_measurements": "None of these values has been checked against measurements.", "atoms_in_the_cell": {"La": 6, "N": 14, "O": 36, "Sc": 8, "Si": 18}, "shows_crystalline_order": false, "formation_energy_ev_per_atom": -2.707, "r2scan_gap_ev": 3.242, "hse06_gap_ev": 4.388, "relaxation": {"converged": true, "steps": 10, "energy_change_ev": -0.166, "largest_force_left_ev_per_angstrom": 0.033}, "structure_from_the_learned_potential": {"cubic_cell_side_angstrom": 10.282, "positions_angstrom": {"La": [[9.183, 1.85, 10.198], [1.976, 7.719, 10.18], [5.828, 8.984, 0.353], [3.666, 9.455, 3.236], [0.354, 6.908, 3.337], [9.67, 0.51, 5.919]], "N": [[9.994, 9.892, 0.645], [5.228, 2.929, 10.198], [0.833, 3.248, 1.293], [6.765, 7.26, 6.857], [6.243, 2.729, 2.714], [0.723, 4.591, 6.691], [9.799, 9.389, 3.506], [8.987, 2.312, 2.677], [3.366, 1.092, 7.341], [8.976, 6.215, 7.689], [2.039, 3.377, 8.939], [7.975, 8.02, 9.499], [1.476, 2.388, 5.941], [7.8, 2.053, 5.239]], "O": [[5.981, 4.984, 8.297], [1.424, 7.118, 7.927], [7.693, 8.119, 4.352], [7.231, 0.253, 3.38], [5.175, 7.377, 4.531], [6.542, 5.8, 1.172], [2.858, 4.516, 4.67], [8.943, 9.063, 7.141], [7.802, 3.868, 9.822], [0.449, 4.214, 3.918], [2.686, 7.185, 4.157], [1.647, 8.69, 2.118], [4.91, 0.038, 9.043], [10.046, 2.102, 7.948], [1.853, 9.896, 5.608], [0.465, 6.999, 5.651], [3.613, 1.251, 4.562], [2.311, 1.091, 0.337], [4.113, 8.731, 7.052], [4.275, 7.814, 1.737], [7.191, 5.612, 4.829], [5.899, 0.524, 6.565], [4.721, 5.243, 3.316], [2.417, 5.475, 0.622], [0.063, 4.998, 9.75], [5.404, 3.163, 5.659], [3.764, 6.207, 6.22], [6.882, 2.711, 7.748], [7.111, 1.071, 0.524], [1.389, 0.906, 2.682], [4.282, 7.095, 9.589], [4.877, 0.554, 1.622], [9.042, 5.01, 2.205], [7.854, 8.565, 1.77], [9.925, 7.224, 0.865], [3.31, 2.774, 2.213]], "Sc": [[3.54, 1.867, 9.276], [4.503, 5.944, 1.131], [7.468, 5.024, 6.809], [6.953, 4.809, 2.812], [8.557, 5.763, 10.234], [4.898, 6.763, 7.751], [4.358, 3.096, 3.881], [2.331, 7.922, 6.196]], "Si": [[1.422, 3.969, 5.238], [6.356, 3.579, 9.11], [2.036, 2.017, 1.634], [6.435, 2.069, 6.248], [0.287, 6.201, 7.1], [8.194, 7.776, 7.783], [9.937, 3.646, 2.549], [2.623, 1.095, 5.848], [8.158, 9.226, 3.258], [8.986, 8.529, 0.499], [5.825, 1.856, 1.2], [1.421, 4.306, 10.255], [7.597, 1.887, 3.527], [4.611, 10.248, 7.451], [1.007, 3.115, 7.6], [3.895, 6.106, 4.545], [0.488, 9.885, 2.193], [6.666, 7.178, 5.156]]}}, "structure_relaxed_by_dft": {"cubic_cell_side_angstrom": 10.282, "positions_angstrom": {"La": [[9.225, 1.825, 10.198], [2.001, 7.717, 10.17], [5.844, 9.02, 0.31], [3.673, 9.467, 3.238], [0.347, 6.901, 3.344], [9.654, 0.543, 5.903]], "N": [[10.008, 9.866, 0.632], [5.24, 2.895, 10.173], [0.811, 3.242, 1.272], [6.76, 7.267, 6.868], [6.27, 2.74, 2.71], [0.717, 4.585, 6.678], [9.784, 9.366, 3.484], [9.028, 2.242, 2.719], [3.326, 1.065, 7.34], [8.983, 6.224, 7.667], [2.011, 3.381, 8.926], [7.993, 8.001, 9.499], [1.493, 2.392, 5.919], [7.788, 2.09, 5.257]], "O": [[6.012, 5.006, 8.33], [1.428, 7.115, 7.921], [7.677, 8.126, 4.34], [7.227, 0.261, 3.428], [5.172, 7.367, 4.536], [6.518, 5.798, 1.207], [2.852, 4.539, 4.665], [8.92, 9.076, 7.131], [7.828, 3.865, 9.837], [0.437, 4.226, 3.91], [2.7, 7.185, 4.153], [1.645, 8.674, 2.125], [4.89, 0.056, 9.04], [10.039, 2.079, 7.89], [1.879, 9.882, 5.568], [0.485, 7.002, 5.651], [3.631, 1.237, 4.557], [2.334, 1.118, 0.326], [4.112, 8.713, 7.078], [4.239, 7.849, 1.682], [7.201, 5.63, 4.843], [5.88, 0.547, 6.589], [4.734, 5.236, 3.33], [2.441, 5.457, 0.622], [0.088, 5.079, 9.761], [5.358, 3.153, 5.664], [3.755, 6.195, 6.227], [6.898, 2.765, 7.735], [7.143, 1.079, 0.529], [1.386, 0.884, 2.664], [4.313, 7.082, 9.584], [4.904, 0.559, 1.639], [9.009, 4.96, 2.194], [7.823, 8.604, 1.755], [9.89, 7.218, 0.931], [3.257, 2.791, 2.254]], "Sc": [[3.535, 1.889, 9.259], [4.507, 5.968, 1.123], [7.487, 5.008, 6.828], [6.908, 4.825, 2.843], [8.586, 5.73, 0.015], [4.903, 6.732, 7.75], [4.347, 3.089, 3.89], [2.349, 7.921, 6.177]], "Si": [[1.42, 3.973, 5.22], [6.382, 3.583, 9.128], [2.023, 2.012, 1.634], [6.414, 2.091, 6.262], [0.296, 6.192, 7.089], [8.2, 7.782, 7.786], [9.93, 3.61, 2.555], [2.628, 1.089, 5.831], [8.137, 9.233, 3.247], [8.98, 8.525, 0.508], [5.851, 1.862, 1.197], [1.413, 4.312, 10.244], [7.602, 1.896, 3.552], [4.59, 10.247, 7.455], [1.007, 3.091, 7.564], [3.888, 6.083, 4.555], [0.479, 9.866, 2.182], [6.66, 7.183, 5.16]]}}, "run_times": ["a learned potential's quench at 7 K/ps in LAMMPS, 4 melts to a run, 4 runs (399 to 401 atoms): 4,302 to 4,698 s each on 4 vCPUs (AMD EPYC).", "a learned potential's quench of 6 small cells in LAMMPS (80 atoms): 259 s on 4 vCPUs (AMD EPYC).", "r²SCAN relaxation, 6 runs (80 to 82 atoms): 36 to 110 s each on 16 vCPUs (AMD EPYC, Intel Xeon).", "r²SCAN single point, 6 runs (80 to 82 atoms): 6 to 15 s each on 16 vCPUs (AMD EPYC, Intel Xeon).", "HSE06 single point, 6 runs (80 to 82 atoms): 20 to 42 s each on 16 vCPUs (AMD EPYC, Intel Xeon)."]}